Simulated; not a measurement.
{"what": "One Ar atom of 25 eV hits fluorinated monoclinic HfO₂(-111), with 18.3 F per nm², after adding 3.1 HF per nm², along the normal, as an ion from a plasma would", "aimed_at": "point 1 of an evenly scattered sequence", "series": "Other records change one of the energy, the projectile, the angle, the aim and the surface.", "method": "Born–Oppenheimer dynamics on r²SCAN forces from plane-wave PAW DFT in VASP, at a cutoff of 400 eV, with the PAW files F_GW_new, Hf_sv_GW, O_GW_new, H_GW and Ar_GW, the Γ point, Gaussian smearing of 0.08 eV and no dipole correction. Our script moved the atoms by velocity Verlet, with a varying time step. The slab was relaxed in r²SCAN, to forces of 0.04 eV/Å, and starts at rest, with no thermal or zero-point motion. The Ar arrives as a neutral atom with 25 eV far from the surface, and stands for an ion that has been neutralised on its way in. The atoms at the slab's back are on weak springs, with friction and a mass of at least 16 daltons, so that they take up the shock as a deep solid would. Atoms over 4.6 Å to the side of the first contact have a weaker friction, which takes up what would have spread sideways, unless the projectile has touched them or they're off their sites. Spin-polarised states are tried as atoms come loose. They're also tried every 70 steps while a bond is broken. From 288 fs on, up to 32 more trials come every four steps while a recoil of B, C, N, O, S, Se, Mo or W that has been torn from its bonds has no moment, or has come back with a high spin (when a lower one is tried), and up to 20 of them every ten steps while a bond is broken and there's no spin. A torn recoil counts as loose. If a trial's state is lower, and the atom or group that gains the moment is loose, that gets the difference back as motion, having been pulled back by too high a state. Otherwise the difference is lost. Whatever comes clear of the slab is taken out of the cell, and its energy is corrected for the rest of its way by calculating it and the slab apart. The run ends 60 fs after the last atom had 1 eV or was on its way out, or at a limit of time or steps. It goes on for up to 510 fs after the hardest collision while a halogen, or a projectile heavier than He, is driven in and most of the energy is potential, since it may then rebound. If a bond has changed, an atom other than H is over 2 Å from its place, or the slab has gained or lost an atom, it's then relaxed with its back held, which is a sudden quench.", "surface": "The slab was cut from the bulk crystal, with 3 trilayers, of which the lowest is held. Some of the top layer's O were each exchanged for two F, at places that were sought with the learned potential PET-MAD and ranked in r²SCAN+rVV10. That layer is an oxyfluoride, with about a quarter of the F below the surface. Its back has the same ending, which is held too. The modified layer is the lowest of 7,184 structures that a search on learned potentials tried, of which r²SCAN+rVV10 in our DFT code relaxed and ranked the best. It needn't be the form that a plasma leaves. The cell is Hf₃₆O₄₈F₅₂H₄, over 131 Å², and 13.9 Å thick. Here only 45 atoms count as its back, and the rest are free. Before the impact, as judged by distance, 52 of the cell's 52 F atoms are already bonded to the host.", "known_errors": "This is one trajectory, and no yield or mean. The first collision changes smoothly with the aim and the energy, but what leaves and what damage stays can change wholly with a shift of a few tenths of an Å, as a real surface's vibrations would bring. The surface is undamaged, where one under a plasma is soon disordered. The electrons stay in their ground state, so an ion's neutralisation energy and any heating of the electrons are left out. Along the part of its path that lies no more than 1 Å outside the slab, Lindhard and Scharff's formula puts the projectile's loss to them at 4.5 eV (18% of its energy), which is only a rough guide for so slow an atom, and ignores the slab's gap, which should lessen it. The usual cells' sizes and frictions were tested with the learned potential NEP89 and a ZBL repulsion, on 780 impacts of Ar at 25 to 75 eV on 13 surfaces, against cells of about 800 to 1,500 atoms, which for the amorphous ones were wider but no deeper. The projectile's fate was the same in 97%, and the energy that it kept differed by a mean 0.4% of the impact's. Where either cell lost an atom off its top, both lost as many in about 70%. The counts of broken bonds differed by 28% of their mean. This sort of impact hasn't been checked against measurements.", "doubts": ["Some of these results are doubtful; see the notes after them."], "depths": "Depths count down from the host's top, which is the highest atom of its own elements in the slab at rest, outside any loose molecule, and are negative above that. Bonds are judged by distance.", "first_atoms_near_the_line_of_flight_in_r²SCAN": [{"atom": "F", "depth_Å": 2.45, "off_the_line_by_Å": 1.6, "bonded_to": "2 Hf", "its_shortest_bond_Å": 2.05, "Bader_charge_e": -0.72}, {"atom": "F", "depth_Å": 3.65, "off_the_line_by_Å": 0.76, "bonded_to": "2 Hf", "its_shortest_bond_Å": 2.14, "Bader_charge_e": -0.76}, {"atom": "Hf", "depth_Å": 4.08, "off_the_line_by_Å": 1.48, "bonded_to": "4 O and 3 F", "its_shortest_bond_Å": 2.05, "Bader_charge_e": 2.71}, {"atom": "O", "depth_Å": 4.8, "off_the_line_by_Å": 1.87, "bonded_to": "3 Hf", "its_shortest_bond_Å": 2.09, "Bader_charge_e": -1.3}], "outcome_in_r²SCAN": "The Ar is reflected, and keeps 2.07 eV (8.3% of its energy). Nothing else leaves within 426 fs. Once relaxed, atoms of the slab that have moved by over 1 Å: 2 F (the deepest began 4.0 Å beneath the host's top). The furthest move is 2.24 Å. Bonds between its remaining atoms that are broken: none. New ones: 1 Hf–F (2.31 Å). That is only a rearrangement, within 0.2 eV of the untouched slab's energy.", "the_trajectory_in_r²SCAN": {"fs": 426, "steps": 295, "the_projectile's_greatest_depth_Å": 3.62, "its_closest_approaches_Å": {"F": 1.63, "H": 1.71, "Hf": 2.22, "O": 2.55}, "what_came_clear": [{"what": "Ar", "through": "the top", "clear_after_fs": 366, "kinetic_energy_far_away_eV": 2.07, "degrees_from_the_normal": 21, "turned_by_degrees": 159, "cost_of_the_rest_of_its_way_when_taken_out_eV": 0.02}], "greatest_kinetic_energy_of_one_of_the_slab's_atoms_eV": {"O": {"in_the_trajectory": 3.03, "from_a_head-on_collision_of_two_free_atoms": 20.42}, "Hf": {"in_the_trajectory": 1.09, "from_a_head-on_collision_of_two_free_atoms": 14.94}, "F": {"in_the_trajectory": 13.66, "from_a_head-on_collision_of_two_free_atoms": 21.84}, "H": {"in_the_trajectory": 0.38, "from_a_head-on_collision_of_two_free_atoms": 2.4}}, "where_the_energy_is_at_the_end_eV": {"the_motion_of_all_that_left": 2.07, "the_motion_of_all_that_stayed": 6.31, "potential_energy": 6.08, "taken_up_by_friction": 11.67, "lost_by_the_total's_error": -1.14}, "some_steps": {"columns": ["fs", "the projectile's depth, Å", "its kinetic energy, eV", "its nearest atom, Å", "the slab's kinetic energy, eV", "the potential energy, eV"], "rows": [[1.2, -2.5, 25.02, "F 3.38", 0.0, -0.02], [7.1, -1.85, 25.0, "F 2.96", 0.0, 0.0], [13.0, -1.2, 24.89, "F 2.65", 0.0, 0.1], [18.9, -0.55, 24.75, "F 2.48", 0.01, 0.23], [24.9, 0.1, 24.7, "F 2.50", 0.04, 0.25], [30.8, 0.74, 24.39, "F 2.38", 0.07, 0.53], [36.8, 1.38, 22.53, "F 2.04", 0.24, 2.2], [43.0, 1.99, 17.24, "F 1.82", 1.56, 6.17], [48.4, 2.41, 8.91, "F 1.63", 7.02, 9.08], [88.4, 3.45, 2.5, "H 2.47", 10.52, 11.64], [185.9, 2.34, 1.7, "O 2.65", 9.86, 9.39], [286.4, -0.6, 2.1, "F 3.11", 7.98, 8.07], [364.4, -2.92, 2.09, "F 3.93", 6.24, 7.61], [404.9, null, null, null, 5.95, 6.89]]}}, "the_hardest_collision": {"about": "The step with the greatest force on the projectile, before anything had left. Its potential energy counts from the slab at rest and the projectile far away, and is a single point in each method on r²SCAN's structures.", "fs": 48.4, "depth_Å": 2.41, "nearest_atom": "F", "distance_Å": 1.63, "r²SCAN_force_eV_per_Å": 22.8, "the_projectile's_kinetic_energy_eV": 8.91, "potential_energy_eV": {"r²SCAN": 9.07, "r²SCAN+rVV10": 8.83, "PBEsol": 8.55, "RPBE": 9.93}, "the_methods'_spread": "1.38 eV, which is 6% of the impact's energy"}, "afterwards": {"about": "The slab was relaxed in r²SCAN to forces of 0.07 eV/Å, which can leave a few tenths of an eV of strain. The lasting energy is that of this slab, and of each atom or group that was taken out, relaxed and at rest, over the untouched slab's and the free projectile's. The other methods' are single points on r²SCAN's structures.", "lasting_energy_eV (negative is downhill)": {"r²SCAN": 0.13, "r²SCAN+rVV10": 0.1, "PBEsol": 0.1, "RPBE": 0.17}, "methods_on_its_sign": "too near zero to tell", "starting_places_with_no_like_atom_within_1_Å": "2 F", "the_furthest_moves_of_over_1_Å": ["F from 0.26 -2.83 -1.88 to 0.95 -0.78 -2.44", "F from -1.05 -3.33 -4.00 to -0.74 -3.17 -3.05"]}, "starting_structure": {"about": "36 atoms at and beneath the first contact, relaxed in r²SCAN. All places are in Cartesian Å, with x and y from the aim, and z from the host's top. The line of flight crosses x = y = 0 at z = 3.71.", "cell": [[11.87, 0.0, 0.0], [-4.945, 11.033, 0.0], [0.0, 0.0, 27.9]], "r²SCAN_gap_on_these_k-points_eV": 4.94, "atoms": ["F -0.19 3.80 1.73", "F 5.12 -0.44 1.18", "F -4.19 -0.12 0.57", "F 2.39 4.63 0.17", "F 1.40 1.97 0.14", "Hf 0.52 3.63 0.00", "F -4.14 -2.42 -0.65", "F -1.15 3.22 -1.09", "F -2.91 -4.66 -1.22", "F 4.33 -0.57 -1.28", "F -5.18 0.45 -1.76", "F 0.26 -2.83 -1.88", "F 1.28 3.89 -1.97", "H 3.68 3.85 -2.33", "F 0.04 1.60 -2.45", "F -2.94 4.26 -2.63", "O -2.87 1.14 -2.69", "F 2.65 0.71 -2.70", "O 2.82 -2.58 -2.81", "F -3.27 -2.85 -3.05", "Hf -1.71 2.58 -3.15", "Hf 3.87 -1.04 -3.24", "Hf 1.02 -2.59 -3.60", "F -0.07 -0.76 -3.65", "Hf -4.59 1.10 -3.65", "F -0.43 4.27 -3.66", "F -1.05 -3.33 -4.00", "Hf 1.12 0.97 -4.08", "O -4.35 -0.81 -4.36", "O 1.87 2.86 -4.41", "O 2.22 -0.81 -4.58", "H -1.93 -1.60 -4.65", "O -0.73 1.72 -4.80", "O -2.14 -1.58 -5.60", "O 0.62 -2.54 -5.90", "O 1.36 1.01 -6.19"]}, "notes_on_the_results": {"doubts": ["The total energy rose by up to 1.14 eV (5% of the impact's energy)."]}, "run_times": ["r²SCAN relaxation in VASP (140 atoms): 2,444 s on 32 vCPUs (Intel Xeon).", "single points of a free atom or molecule in VASP, in several spin states (r²SCAN) (1 atoms): 32 s on 16 vCPUs (AMD EPYC).", "a leg of a r²SCAN trajectory in VASP, 5 runs (141 atoms): 2,003 to 7,619 s each on 32 vCPUs (AMD EPYC, Intel Xeon).", "r²SCAN relaxation in VASP, after an impact (140 atoms): 4,213 s on 32 vCPUs (AMD EPYC).", "single points in VASP (r²SCAN, r²SCAN+rVV10, PBEsol, RPBE), 3 runs (140 to 141 atoms): 384 to 1,021 s each on 32 vCPUs (AMD EPYC).", "single points of a free atom or molecule in VASP, in several spin states (r²SCAN, r²SCAN+rVV10, PBEsol, RPBE) (1 atoms): 54 s on 16 vCPUs (AMD EPYC).", "r²SCAN single point in VASP, with Bader's charges by critic2 (140 atoms): 322 s on 32 vCPUs (Intel Xeon)."]}